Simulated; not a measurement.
{"material": "F-43m AlAs(100) on C2/m Al₂O₃(100)", "family": "junctions of semiconductors and insulators", "design": {"substrate": "Al2O3 C2/m", "film": "AlAs", "fit": 1}, "method": "One abrupt interface between two stoichiometric slabs in vacuum, at 0 K, with the film strained to the substrate. Indices are on the axes of each space group's standard setting. Each crystal was relaxed beforehand in r²SCAN+rVV10 in VASP. The learned potential PET-MAD ranked its faces and endings, and with D3 chose the arrangement, and but for magnetic metals and some other magnets set the film's thinning and inner displacements and each slab's far face, which DFT holds as they are. r²SCAN+rVV10 in our DFT code (PAW, 480 eV, dipole correction) relaxed up to 6 Å on each side of the interface, and the same atoms of each slab alone, for up to three pairs of endings. The values are those of the pair with the highest work of separation less the cost of its two cuts, which is the potential's less what the bare slabs gain in DFT. Band edges are those of the unstrained bulk crystals in HSE06, plus any spin–orbit shift from r²SCAN in VASP, lined up by the atoms' potentials in each slab's middle, and followed to the interface along any field there.", "check_against_measurements": {"summary": "The valence offsets were compared with published measurements on 103 pairs, whatever face was measured, and the conduction offsets on 40, many of them derived from measured gaps. They were 0.91 and 0.93 eV off (root mean square). Half of the valence offsets were within 0.38 eV, but 19 missed by over 1 eV, and the worst by 3.9 eV. Sorted afterwards, those with a face that is said to be made neutral by a partly filled plane, or with a warning of a field, did no better than predicting no change, and those with a gap of over 6 eV were about 1.2 eV off. The work and the dipole are unchecked. About a fifth of the library was added after this comparison: most of its magnets, ordered alloys and semimetals, every crystal of over 24 atoms, and those with Pr, Nd or a noble gas.", "properties": {"valence offset": {"bar": "missed, with a mean error in a change of 0.92 eV, against a bar of 0.35 and 1.76 for predicting no change", "least_change_taken_as_resolved": "0.95 eV"}, "conduction offset": {"bar": "missed, with a mean error in a change of 0.70 eV, against a bar of 0.35 and 1.42 for predicting no change", "least_change_taken_as_resolved": "0.95 eV"}}}, "known_limit": "Our DFT code often warns that a k-mesh, which is shifted off Γ, lacks the crystal's symmetry. For 107 bulk crystals with that warning, the HSE06 gaps were within 0.1 eV of VASP's. Its effect on the slabs is untested.", "warnings": ["Nothing tests how far the two crystals would react in time, or whether this interface could be grown. Other faces, endings or oxygen contents can give very different values."], "caution": "Some of these results are doubtful; see the notes after them.", "substrate": {"formula": "Al2O3", "space_group": "C2/m", "lattice_lengths_A": [11.754, 2.903, 5.61], "face": "(100)", "cells_in_the_ending": 1, "outer_planes_before_relaxing": "AlO₂, Al at 0.9 Å, O₂ at 2.0 Å", "on_the_relaxed_bare_face": "each element's outermost atom lies at a depth of 0.0 Å for O and 0.3 Å for Al", "hse06_gap_eV": 6.64, "r2scan_rvv10_gap_without_spin_orbit_coupling_eV": 5.57, "spin_orbit_coupling_included": false, "bare_ionisation_energy_eV": 7.94, "bare_electron_affinity_eV": 1.3}, "film": {"formula": "AlAs", "space_group": "F-43m", "lattice_lengths_A": [5.667, 5.667, 5.667], "face": "(100)", "cells_in_the_ending": 2, "outer_planes_before_relaxing": "Al, As₂ at 1.4 Å, Al₂ at 2.8 Å", "on_the_relaxed_bare_face": "each element's outermost atom lies at a depth of 0.0 Å for As and 0.1 Å for Al", "note": "The lattice lengths are the unstrained crystal's, and the bare levels the strained film's.", "hse06_gap_eV": 1.98, "r2scan_rvv10_gap_without_spin_orbit_coupling_eV": 1.76, "spin_orbit_coupling_included": true, "bare_ionisation_energy_eV": 5.79, "bare_electron_affinity_eV": 3.81}, "fit": "2 cells of AlAs(100) on 2 of Al₂O₃(100), with [001] along [001], in 32.6 Å² and 108 atoms; the film is strained by +2.4% and −1.0% in the plane and −0.6% along its normal", "values": {"valence_offset_eV": 3.79, "conduction_offset_eV": -0.87, "work_of_separation_J_per_m2": 0.76, "shortest_distance_across_A": 1.88, "interface_dipole_eV": 1.64, "alignment": "straddling (type I), with the lower conduction edge in AlAs and the higher valence edge in AlAs"}, "standard_errors": {}, "definitions": {"valence_offset_eV": "The film's valence edge less the substrate's.", "conduction_offset_eV": "The film's conduction edge less the substrate's.", "work_of_separation_J_per_m2": "The energy to part the interface into two relaxed slabs, with the film still strained.", "shortest_distance_across_A": "The shortest distance between an atom of the substrate and one of the film.", "interface_dipole_eV": "How far joining raises the film's levels against the substrate's, from where a common vacuum level puts them."}, "search": ["the learned potential PET-MAD, with D3's dispersion, relaxed 32 placings of 2 pairs of endings, and has a work of separation of 0.77 J/m² for this one", "Al₂O₃ ends, before relaxing and in one cell of its face, in AlO₂, Al at 0.9 Å, O₂ at 2.0 Å", "AlAs(100) is made neutral by a partly filled outer plane, and ends, before relaxing and in 2 cells of its face, in Al, As₂ at 1.4 Å, Al₂ at 2.8 Å"], "other_endings": ["in the same DFT with AlAs ending in As, Al₂ at 1.4 Å, As₂ at 2.8 Å, which ranks 0.88 J/m² behind: valence offset +0.92 eV, conduction offset −3.74 eV, dipole −0.35 eV and work of separation 0.19 J/m², with a bare ionisation energy of 6.67 eV for AlAs and As–Al nearest across (its joined cell's furthest atom, of Al, moved 0.53 Å; less sure, for states deep in a bare slab's gap)"], "bonding": "shortest distance across 1.88 Å (Al–O, the film's atom first); contacts within 1.17 times their covalent radii and 0.7 Å of both atoms' shortest: Al–O 3.1 per nm² at 1.88 Å, As–Al 3.1 per nm² at 2.72 Å", "structure": {"cell_A": [[0.0, 5.61, 0.0], [-5.806, 0.0, 0.0], [0.0, 0.0, 53.76]], "symbols": "O O Al Al O O Al Al O O O O Al Al O O Al Al O O O O Al Al O O Al Al O O O O Al Al O O Al Al O O O O Al Al O O Al Al O O O O Al Al O O Al Al O O O O Al Al O O Al Al O O O O Al Al O O Al Al O O Al As As Al Al As As Al Al As As Al Al As As Al Al As As Al Al As As Al Al As As Al", "substrate_atoms": 80, "positions_from_the_learned_potential_A": [[-1.45, 1.14, 6.54], [-1.45, 4.31, 6.57], [-2.9, 5.53, 6.8], [-1.45, 2.72, 7.38], [-2.9, 2.7, 8.39], [-2.9, 5.56, 8.62], [-1.45, 5.52, 9.59], [-2.9, 2.8, 10.28], [-1.45, 3.97, 10.37], [-1.45, 1.45, 10.47], [-2.9, 2.64, 12.22], [-0.0, 0.11, 12.35], [-1.45, 1.28, 12.39], [-2.9, 4.16, 13.16], [-1.45, 4.11, 14.14], [-1.45, 1.41, 14.25], [-2.9, 1.36, 15.23], [-1.45, 4.23, 16.0], [-2.9, 5.41, 16.04], [-0.0, 2.88, 16.17], [-1.45, 4.06, 17.92], [-1.45, 1.53, 18.05], [-2.9, 2.71, 18.09], [-1.45, 5.59, 18.86], [-2.9, 5.54, 19.84], [-2.9, 2.83, 19.95], [-1.45, 2.78, 20.93], [-2.9, 0.05, 21.7], [-1.45, 1.23, 21.74], [-1.45, 4.31, 21.87], [-2.91, 5.48, 23.63], [-5.8, 2.97, 23.77], [-1.45, 4.14, 23.79], [-2.93, 1.41, 24.53], [-1.47, 1.35, 25.48], [-1.46, 4.26, 25.67], [-0.01, 4.28, 26.67], [-1.39, 1.48, 27.26], [-0.02, 2.7, 27.43], [-0.04, 0.23, 27.52], [-4.35, 1.14, 6.54], [-4.35, 4.31, 6.57], [-5.81, 5.53, 6.8], [-4.35, 2.72, 7.38], [-5.81, 2.7, 8.39], [-5.8, 5.56, 8.62], [-4.35, 5.52, 9.59], [-5.8, 2.8, 10.28], [-4.35, 3.97, 10.37], [-4.35, 1.45, 10.47], [-5.81, 2.64, 12.22], [-2.9, 0.11, 12.35], [-4.35, 1.28, 12.39], [0.0, 4.16, 13.16], [-4.35, 4.11, 14.14], [-4.35, 1.41, 14.25], [0.0, 1.36, 15.23], [-4.35, 4.23, 16.0], [0.0, 5.41, 16.04], [-2.9, 2.88, 16.17], [-4.35, 4.06, 17.92], [-4.35, 1.53, 18.05], [0.0, 2.71, 18.09], [-4.35, 5.59, 18.86], [0.0, 5.54, 19.84], [0.0, 2.83, 19.95], [-4.35, 2.78, 20.93], [0.0, 0.05, 21.7], [-4.35, 1.23, 21.74], [-4.35, 4.31, 21.87], [-5.8, 5.49, 23.64], [-2.91, 2.97, 23.76], [-4.35, 4.15, 23.79], [-5.78, 1.41, 24.55], [-4.34, 1.36, 25.57], [-4.34, 4.27, 25.7], [-2.89, 4.15, 26.65], [-4.43, 1.48, 27.47], [-2.88, 2.57, 27.47], [-2.85, 0.03, 27.72], [-2.9, 2.67, 47.03], [-4.53, 1.07, 47.22], [-1.26, 4.26, 47.22], [-5.8, 2.66, 45.76], [-2.9, 5.47, 45.75], [-1.45, 1.27, 44.32], [-4.34, 4.05, 44.32], [-2.9, 2.66, 42.92], [-5.8, 5.46, 42.92], [-4.35, 1.26, 41.51], [-1.44, 4.06, 41.51], [-5.8, 2.66, 40.1], [-2.9, 5.46, 40.1], [-1.44, 1.26, 38.69], [-4.35, 4.06, 38.69], [-2.9, 2.66, 37.28], [-5.8, 5.46, 37.28], [-4.35, 1.26, 35.88], [-1.44, 4.06, 35.88], [-5.8, 2.66, 34.46], [-2.89, 5.46, 34.46], [-1.45, 1.25, 33.08], [-4.36, 4.08, 33.07], [-2.89, 2.68, 31.66], [-0.01, 5.45, 31.62], [-4.43, 1.36, 30.22], [-1.25, 3.83, 30.26], [-2.83, 5.38, 29.56]], "relaxed_positions_A": [[-1.45, 1.14, 6.54], [-1.45, 4.31, 6.57], [-2.9, 5.53, 6.8], [-1.45, 2.72, 7.38], [-2.9, 2.7, 8.39], [-2.9, 5.56, 8.62], [-1.45, 5.52, 9.59], [-2.9, 2.8, 10.28], [-1.45, 3.97, 10.37], [-1.45, 1.45, 10.47], [-2.9, 2.64, 12.22], [0.0, 0.11, 12.35], [-1.45, 1.28, 12.39], [-2.9, 4.16, 13.16], [-1.45, 4.11, 14.14], [-1.45, 1.41, 14.25], [-2.9, 1.36, 15.23], [-1.45, 4.23, 16.0], [-2.9, 5.41, 16.04], [0.0, 2.88, 16.17], [-1.45, 4.06, 17.92], [-1.45, 1.53, 18.05], [-2.9, 2.71, 18.09], [-1.45, 5.59, 18.86], [-2.9, 5.54, 19.84], [-2.9, 2.83, 19.95], [-1.45, 2.78, 20.93], [-2.9, 0.05, 21.7], [-1.45, 1.23, 21.74], [-1.45, 4.31, 21.87], [-2.91, 5.49, 23.62], [-5.8, 2.96, 23.77], [-1.45, 4.14, 23.81], [-2.93, 1.41, 24.54], [-1.47, 1.35, 25.48], [-1.46, 4.26, 25.67], [-0.01, 4.28, 26.68], [-1.4, 1.48, 27.27], [-0.02, 2.69, 27.42], [-0.04, 0.23, 27.52], [-4.35, 1.14, 6.54], [-4.35, 4.31, 6.57], [-5.81, 5.53, 6.8], [-4.35, 2.72, 7.38], [-5.81, 2.7, 8.39], [-5.8, 5.56, 8.62], [-4.35, 5.52, 9.59], [-5.8, 2.8, 10.28], [-4.35, 3.97, 10.37], [-4.35, 1.45, 10.47], [-5.81, 2.64, 12.22], [-2.9, 0.11, 12.35], [-4.35, 1.28, 12.39], [0.0, 4.16, 13.16], [-4.35, 4.11, 14.14], [-4.35, 1.41, 14.25], [0.0, 1.36, 15.23], [-4.35, 4.23, 16.0], [0.0, 5.41, 16.04], [-2.9, 2.88, 16.17], [-4.35, 4.06, 17.92], [-4.35, 1.53, 18.05], [0.0, 2.71, 18.09], [-4.35, 5.59, 18.86], [0.0, 5.54, 19.84], [0.0, 2.83, 19.95], [-4.35, 2.78, 20.93], [0.0, 0.05, 21.7], [-4.35, 1.23, 21.74], [-4.35, 4.31, 21.87], [-5.8, 5.49, 23.63], [-2.91, 2.97, 23.76], [-4.35, 4.14, 23.82], [-5.78, 1.41, 24.57], [-4.34, 1.36, 25.57], [-4.34, 4.27, 25.7], [-2.89, 4.15, 26.67], [-4.42, 1.48, 27.5], [-2.88, 2.57, 27.47], [-2.86, 0.04, 27.72], [-2.9, 2.66, 47.05], [-4.53, 1.06, 47.24], [-1.26, 4.26, 47.24], [-5.8, 2.66, 45.79], [-2.9, 5.46, 45.78], [-1.45, 1.26, 44.34], [-4.34, 4.04, 44.35], [-2.9, 2.65, 42.94], [-5.8, 5.46, 42.94], [-4.35, 1.25, 41.53], [-1.44, 4.06, 41.53], [-5.8, 2.65, 40.12], [-2.9, 5.46, 40.12], [-1.44, 1.25, 38.72], [-4.35, 4.06, 38.72], [-2.9, 2.65, 37.31], [-5.8, 5.46, 37.31], [-4.35, 1.25, 35.9], [-1.44, 4.06, 35.9], [-5.8, 2.65, 34.49], [-2.9, 5.46, 34.5], [-1.45, 1.24, 33.09], [-4.35, 4.07, 33.08], [-2.87, 2.68, 31.69], [-0.02, 5.44, 31.66], [-4.44, 1.37, 30.22], [-1.25, 3.83, 30.24], [-2.84, 5.38, 29.58]], "largest_force_eV_per_A": 0.076}, "notes_on_the_results": {"warnings": ["AlAs's bare levels, and so the dipole, are those of its partly filled plane, and may be far from a real surface's. So may the line-up, where the crystals hardly bond.", "Alone, the slab of AlAs has rearranged, moving an atom of Al by 1.4 Å. Its bare levels are that slab's, and the work is measured against it."]}, "run_times": ["structure search with the learned potential PET-MAD and D3 (108 atoms): 273 s on 16 vCPUs (Intel Xeon).", "r²SCAN+rVV10 potentials and edges of a bulk crystal in our DFT code, 2 runs (2 to 10 atoms): 4 to 5 s each on 16 vCPUs (AMD EPYC, Intel Xeon).", "HSE06 band edges of a bulk crystal in our DFT code, 2 runs (2 to 10 atoms): 6 to 27 s each on 16 vCPUs (AMD EPYC, Intel Xeon).", "r²SCAN+rVV10 relaxation of a slab in our DFT code, 5 runs (28 to 108 atoms): 53 to 533 s each on 16 vCPUs (AMD EPYC, Intel Xeon).", "r²SCAN+rVV10 single point of a slab in our DFT code, 5 runs (28 to 108 atoms): 12 to 172 s each on 16 vCPUs (AMD EPYC, Intel Xeon)."]}